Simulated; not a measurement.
{"subject": "Diffusion of La in place of Hf, with one Hf vacancy, at charge -5, along the (100) twin boundary of HfO2 (monoclinic)", "series": ["Vacancies, alone or with a guest, diffusing along the (100) twin boundary of HfO2 (monoclinic), in which the moving element or its charge changes", "Diffusion of La in place of Hf, with one Hf vacancy, at charge -5, along grain boundaries of HfO2 (monoclinic), in which the boundary changes"], "method": "Plane-wave PAW r²SCAN, at a cutoff of 540 eV, with no spin–orbit coupling, zero-point energy, tunnelling or entropy. The periodic cell has 288 sites and one defect, 10.6 Å from its images. Its size is fixed, as are the atoms at its second boundary, 15.1 Å away. The perfect crystal's cell has 240 sites, and meshes that are about as dense. A learned potential proposed the defect's forms and the hops between them, some of several atoms at once, within about 4.5 Å of the boundary. An optimiser of ours then relaxed on r²SCAN's forces the forms that might be lowest, and the forms and saddles of the lowest routes, aiming at 0.03 eV/Å, on 2 k-points and with a Gaussian smearing of 0.01 eV. Those runs had no spin. Hops in which atoms pass from site to site in a ring round the cell were left out. Each relaxed hop was traced from end to end, in steps that move no atom by more than about 0.7 Å, so a short one may have no points but its ends and its top. No frequencies were calculated. Each energy is a single point on 2 k-points, with a search for lower electronic states, extrapolated from a smearing of 0.01 eV. In the hybrids that search is the program's lighter one. The other methods are such single points on r²SCAN's deciding structures, on 2 k-points, scaled to their own volume of HfO2: HSE06 (510 eV, lengths × 1), DD-PBE0 (510 eV, lengths × 1.001) and PBEsol (510 eV, lengths × 0.9974). Lengths, charges and moments are r²SCAN's. DD-PBE0 is a dielectric-dependent hybrid, whose share of exact exchange, 0.22, is one over r²SCAN's electronic permittivity of the host. The cell's charge is fixed, on a uniform background, with no correction for its images. Levels are means over the k-points, counted from the perfect crystal's valence edge. One with little share near the defect is the host's. The cell's charge bends the bands, and so shifts them by tenths of an eV or more. A route is a chain of hops that carries La on without end, at least partly along the named direction, and its migration barrier is its highest point over that defect's lowest form. A guest and its vacancy or extra atom travel together, within about half the cell's width, so routes on which they part are left out. The perfect crystal's search was also given the hops of a route that a separate search of ours had found. Of the host's atoms only Hf was sent from site to site, so forms and routes with antisites weren't sought, though any that turned up count. They could raise or lower the barrier. Each migration barrier counts from the lowest state in its own cell, so where the boundary binds the mover it can have a higher one than the crystal and still carry more.", "known_errors": "In random cases with a gap, a second search, twice as hard and on another potential, changed the easiest direction's value by 0.14 eV on average (10% of the mean value), and by over 0.1 eV in 2 of 12, and the other direction's by 0.05 eV on average (3% of the mean value), and by over 0.1 eV in 1 of 10. In tests, mostly of metals' grain boundaries, a new search in a cell of about twice the area changed the easiest direction's value by 0.15 eV on average (8% of the mean value), and by over 0.1 eV in 7 of 12, and the other direction's by 0.13 eV on average (6% of the mean value), and by over 0.1 eV in 3 of 11. One ordered boundary or interface at 0 K isn't a real one, which is more disordered and has many routes.", "lab_check": "This sort missed its lab check, of migration barriers in oxides. The mean error of r²SCAN was 2.69 eV for 6 measured activation energies, none in HfO₂ (75% of their size, with all of ours too low). Differences between movers in one oxide were off by 2.33 eV, or 166% of their measured size. A measured one can include the cost of forming the defect, which a migration barrier doesn't.", "clean_boundary": {"method": "r²SCAN", "crystal": "monoclinic", "disorientation_deg": 180.0, "energy_J_m2": 0.073, "excess_volume_A": 0.02, "work_of_separation_J_m2": 3.77, "roomiest_hole_radius_A": 2.03, "roomiest_hole_radius_in_the_bulk_A": 2.03, "repeat_in_coincidence_cells": 1, "found_by": "A search of 1,603 trials on interatomic potentials, ranked by the learned PET-MAD, varied the grains' slide, the boundary's number of atoms and its repeat, at the crystal's composition. r²SCAN relaxed the lowest candidates, and this is the lowest of those that ended soundly, or the simplest that ties with it."}, "gap_of_the_perfect_crystal_eV": {"r²SCAN": 4.59, "HSE06": 5.68, "DD-PBE0": 6.15, "PBEsol": 4.0}, "in_the_perfect_crystal": [{"defect": "La in place of Hf, with one Hf vacancy", "searched": {"PET-MAD": {"starts": 73, "forms": 74, "paths": 133}, "r²SCAN": {"forms": 30, "paths": 19, "further_tops_looked_at": 5}}, "forms": [{"form": "A", "La": {"neighbours_A": {"O": [2.19, 2.29, 2.31, 2.46, 2.56, 2.76]}, "next_atom_beyond_those_A": 2.97, "Voronoi_volume_A3": 14.2, "from_the_nearest_Hf_site_A": 0.67, "Bader_charge_e": 2.16}, "emptiest_Hf_site_before_it_was_emptied": {"neighbours_A": {"O": [2.04, 2.05, 2.14, 2.14, 2.16, 2.24, 2.25]}, "next_atom_beyond_those_A": 3.31, "Voronoi_volume_A3": 9.2}, "nearest_atom_to_that_site_now_A": 2.14, "La_to_that_A": 2.68, "host_atoms_well_off_their_sites": 1, "levels": {"r²SCAN": {"highest_filled": {"eV": 0.51, "share_near_the_defect": 0.75}, "lowest_empty": {"eV": 4.63, "share_near_the_defect": 0.01}}, "HSE06": {"highest_filled": {"eV": 0.55, "share_near_the_defect": 0.76}, "lowest_empty": {"eV": 5.73, "share_near_the_defect": 0.01}}}, "over_the_lowest_form_eV": {"r²SCAN": 0.0}}, {"form": "B", "La": {"neighbours_A": {"O": [2.21, 2.27, 2.35, 2.36, 2.49, 2.54, 2.56]}, "next_atom_beyond_those_A": 3.34, "Voronoi_volume_A3": 12.9, "from_the_nearest_Hf_site_A": 0.25, "Bader_charge_e": 2.13}, "emptiest_Hf_site_before_it_was_emptied": {"neighbours_A": {"O": [2.04, 2.05, 2.14, 2.14, 2.16, 2.24, 2.25]}, "next_atom_beyond_those_A": 3.31, "Voronoi_volume_A3": 9.2}, "nearest_atom_to_that_site_now_A": 2.13, "La_to_that_A": 3.21, "levels": {"r²SCAN": {"highest_filled": {"eV": 0.47, "share_near_the_defect": 0.74}, "lowest_empty": {"eV": 4.63, "share_near_the_defect": 0.01}}}, "over_the_lowest_form_eV": {"r²SCAN": 0.73}}, {"form": "C", "La": {"neighbours_A": {"O": [2.26, 2.3, 2.3, 2.36, 2.44, 2.45, 2.51]}, "next_atom_beyond_those_A": 3.26, "Voronoi_volume_A3": 12.5, "from_the_nearest_Hf_site_A": 0.18, "Bader_charge_e": 2.13}, "emptiest_Hf_site_before_it_was_emptied": {"neighbours_A": {"O": [2.04, 2.05, 2.14, 2.14, 2.16, 2.24, 2.25]}, "next_atom_beyond_those_A": 3.31, "Voronoi_volume_A3": 9.2}, "nearest_atom_to_that_site_now_A": 2.17, "La_to_that_A": 3.24, "levels": {"r²SCAN": {"highest_filled": {"eV": 0.53, "share_near_the_defect": 0.72}, "lowest_empty": {"eV": 4.62, "share_near_the_defect": 0.02}}}, "over_the_lowest_form_eV": {"r²SCAN": 0.81}}, {"form": "D", "La": {"neighbours_A": {"O": [2.17, 2.24, 2.37, 2.42, 2.46, 2.48, 2.55]}, "next_atom_beyond_those_A": 3.34, "Voronoi_volume_A3": 12.6, "from_the_nearest_Hf_site_A": 0.2, "Bader_charge_e": 2.1}, "emptiest_Hf_site_before_it_was_emptied": {"neighbours_A": {"O": [2.04, 2.05, 2.14, 2.14, 2.16, 2.24, 2.25]}, "next_atom_beyond_those_A": 3.31, "Voronoi_volume_A3": 9.2}, "nearest_atom_to_that_site_now_A": 2.04, "La_to_that_A": 3.77, "levels": {"r²SCAN": {"highest_filled": {"eV": 0.87, "share_near_the_defect": 0.89}, "lowest_empty": {"eV": 4.63, "share_near_the_defect": 0.01}}}, "over_the_lowest_form_eV": {"r²SCAN": 0.89}}, {"form": "E", "La": {"neighbours_A": {"O": [2.25, 2.28, 2.35, 2.38, 2.5, 2.52, 2.55, 2.57]}, "next_atom_beyond_those_A": 3.39, "Voronoi_volume_A3": 11.9, "from_the_nearest_Hf_site_A": 0.22, "Bader_charge_e": 2.12}, "emptiest_Hf_site_before_it_was_emptied": {"neighbours_A": {"O": [2.04, 2.05, 2.14, 2.14, 2.16, 2.24, 2.25]}, "next_atom_beyond_those_A": 3.31, "Voronoi_volume_A3": 9.2}, "nearest_atom_to_that_site_now_A": 2.09, "La_to_that_A": 3.26, "host_atoms_well_off_their_sites": 2, "levels": {"r²SCAN": {"highest_filled": {"eV": 0.69, "share_near_the_defect": 0.68}, "lowest_empty": {"eV": 4.62, "share_near_the_defect": 0.01}}}, "over_the_lowest_form_eV": {"r²SCAN": 1.74}}], "main_hops": [{"hop": 1, "between_forms": ["B", "C"], "atoms_that_move_A": [["La", 3.03]], "La_at_the_top": {"neighbours_A": {"O": [2.2, 2.23, 2.24]}, "next_atom_beyond_those_A": 2.58, "Voronoi_volume_A3": 14.9, "Bader_charge_e": 2.11}, "levels": {"r²SCAN": {"highest_filled": {"eV": 0.4, "share_near_the_defect": 0.68}, "lowest_empty": {"eV": 4.62, "share_near_the_defect": 0.02}}}, "top_over_its_two_ends_eV": {"r²SCAN": [0.94, 0.86]}, "top_over_the_lowest_form_eV": {"r²SCAN": 1.67}}, {"hop": 2, "between_forms": ["E", "D"], "atoms_that_move_A": [["Hf", 2.62], ["O", 1.3], ["O", 1.08]], "Hf_at_the_top": {"neighbours_A": {"O": [1.92, 1.99, 2.08, 2.12]}, "next_atom_beyond_those_A": 2.44, "Voronoi_volume_A3": 11.3, "Bader_charge_e": 2.69}, "levels": {"r²SCAN": {"highest_filled": {"eV": 0.34, "share_near_the_defect": 0.82}, "lowest_empty": {"eV": 4.63, "share_near_the_defect": 0.04}}, "HSE06": {"highest_filled": {"eV": 0.35, "share_near_the_defect": 0.82}, "lowest_empty": {"eV": 5.73, "share_near_the_defect": 0.04}}}, "top_over_its_two_ends_eV": {"r²SCAN": [1.3, 2.15]}, "top_over_the_lowest_form_eV": {"r²SCAN": 3.04}}], "lowest_route_in_any_direction": {"hops_in_a_repeat": 12, "repeat_A": 5.29, "highest_hop": 2, "migration_barrier_eV": {"r²SCAN": 3.04, "HSE06": 2.99, "DD-PBE0": 2.97, "PBEsol": 2.88}}}], "at_the_boundary": [{"defect": "La in place of Hf, with one Hf vacancy", "searched": {"PET-MAD": {"starts": 80, "forms": 97, "paths": 206}, "r²SCAN": {"forms": 41, "paths": 29, "further_tops_looked_at": 16}}, "forms": [{"form": "A", "La": {"height_A": 3.03, "neighbours_A": {"O": [2.3, 2.32, 2.36, 2.45]}, "next_atom_beyond_those_A": 2.82, "Voronoi_volume_A3": 15.3, "from_the_nearest_Hf_site_A": 1.07, "Bader_charge_e": 2.19}, "emptiest_Hf_site_before_it_was_emptied": {"height_A": 1.13, "neighbours_A": {"O": [2.05, 2.06, 2.12, 2.18, 2.19, 2.19, 2.23]}, "next_atom_beyond_those_A": 3.3, "Voronoi_volume_A3": 9.3}, "nearest_atom_to_that_site_now_A": 2.13, "La_to_that_A": 2.25, "host_atoms_well_off_their_sites": 2, "levels": {"r²SCAN": {"highest_filled": {"eV": 0.92, "share_near_the_defect": 0.63}, "lowest_empty": {"eV": 4.46, "share_near_the_defect": 0.0}}, "HSE06": {"highest_filled": {"eV": 1.01, "share_near_the_defect": 0.63}, "lowest_empty": {"eV": 5.55, "share_near_the_defect": 0.0}}}, "over_the_lowest_form_eV": {"r²SCAN": 0.0}}, {"form": "B", "La": {"height_A": 3.2, "neighbours_A": {"O": [2.22, 2.31, 2.32, 2.46, 2.65]}, "next_atom_beyond_those_A": 2.84, "Voronoi_volume_A3": 14.7, "from_the_nearest_Hf_site_A": 0.83, "Bader_charge_e": 2.17}, "emptiest_Hf_site_before_it_was_emptied": {"height_A": 1.13, "neighbours_A": {"O": [2.05, 2.06, 2.12, 2.18, 2.19, 2.19, 2.23]}, "next_atom_beyond_those_A": 3.3, "Voronoi_volume_A3": 9.3}, "nearest_atom_to_that_site_now_A": 2.15, "La_to_that_A": 2.5, "host_atoms_well_off_their_sites": 1, "levels": {"r²SCAN": {"highest_filled": {"eV": 1.01, "share_near_the_defect": 0.73}, "lowest_empty": {"eV": 4.48, "share_near_the_defect": 0.0}}, "HSE06": {"highest_filled": {"eV": 1.11, "share_near_the_defect": 0.74}, "lowest_empty": {"eV": 5.56, "share_near_the_defect": 0.0}}}, "over_the_lowest_form_eV": {"r²SCAN": 0.0}}, {"form": "C", "La": {"height_A": 1.22, "neighbours_A": {"O": [2.2, 2.28, 2.4, 2.4, 2.47, 2.49, 2.58]}, "next_atom_beyond_those_A": 3.3, "Voronoi_volume_A3": 13.0, "from_the_nearest_Hf_site_A": 0.34, "Bader_charge_e": 2.13}, "emptiest_Hf_site_before_it_was_emptied": {"height_A": 1.13, "neighbours_A": {"O": [2.05, 2.06, 2.12, 2.18, 2.19, 2.19, 2.23]}, "next_atom_beyond_those_A": 3.3, "Voronoi_volume_A3": 9.3}, "nearest_atom_to_that_site_now_A": 2.14, "La_to_that_A": 3.15, "levels": {"r²SCAN": {"highest_filled": {"eV": 0.92, "share_near_the_defect": 0.76}, "lowest_empty": {"eV": 4.45, "share_near_the_defect": 0.0}}}, "over_the_lowest_form_eV": {"r²SCAN": 0.76}}, {"form": "D", "La": {"height_A": 1.19, "neighbours_A": {"O": [2.26, 2.31, 2.31, 2.37, 2.4, 2.48, 2.52]}, "next_atom_beyond_those_A": 3.27, "Voronoi_volume_A3": 12.6, "from_the_nearest_Hf_site_A": 0.12, "Bader_charge_e": 2.13}, "emptiest_Hf_site_before_it_was_emptied": {"height_A": 1.13, "neighbours_A": {"O": [2.05, 2.06, 2.12, 2.18, 2.19, 2.19, 2.23]}, "next_atom_beyond_those_A": 3.3, "Voronoi_volume_A3": 9.3}, "nearest_atom_to_that_site_now_A": 2.18, "La_to_that_A": 3.32, "levels": {"r²SCAN": {"highest_filled": {"eV": 1.02, "share_near_the_defect": 0.71}, "lowest_empty": {"eV": 4.45, "share_near_the_defect": 0.0}}}, "over_the_lowest_form_eV": {"r²SCAN": 0.93}}, {"form": "E", "La": {"height_A": 3.76, "neighbours_A": {"O": [2.24, 2.29, 2.33, 2.42, 2.44, 2.51, 2.54]}, "next_atom_beyond_those_A": 3.3, "Voronoi_volume_A3": 12.9, "from_the_nearest_Hf_site_A": 0.31, "Bader_charge_e": 2.14}, "emptiest_Hf_site_before_it_was_emptied": {"height_A": 3.92, "neighbours_A": {"O": [2.04, 2.05, 2.14, 2.14, 2.16, 2.24, 2.25]}, "next_atom_beyond_those_A": 3.3, "Voronoi_volume_A3": 9.2}, "nearest_atom_to_that_site_now_A": 2.13, "La_to_that_A": 3.75, "levels": {"r²SCAN": {"highest_filled": {"eV": 0.66, "share_near_the_defect": 0.65}, "lowest_empty": {"eV": 4.32, "share_near_the_defect": 0.0}}}, "over_the_lowest_form_eV": {"r²SCAN": 0.97}}, {"form": "F", "La": {"height_A": 3.86, "neighbours_A": {"O": [2.27, 2.32, 2.32, 2.32, 2.41, 2.45, 2.5]}, "next_atom_beyond_those_A": 3.36, "Voronoi_volume_A3": 12.6, "from_the_nearest_Hf_site_A": 0.19, "Bader_charge_e": 2.13}, "emptiest_Hf_site_before_it_was_emptied": {"height_A": 3.92, "neighbours_A": {"O": [2.04, 2.05, 2.14, 2.14, 2.16, 2.24, 2.25]}, "next_atom_beyond_those_A": 3.3, "Voronoi_volume_A3": 9.2}, "nearest_atom_to_that_site_now_A": 2.12, "La_to_that_A": 3.91, "levels": {"r²SCAN": {"highest_filled": {"eV": 0.77, "share_near_the_defect": 0.73}, "lowest_empty": {"eV": 4.31, "share_near_the_defect": 0.0}}}, "over_the_lowest_form_eV": {"r²SCAN": 1.22}}, {"form": "G", "La": {"height_A": 1.15, "neighbours_A": {"O": [2.31, 2.32, 2.36, 2.36, 2.36, 2.4, 2.48]}, "next_atom_beyond_those_A": 3.31, "Voronoi_volume_A3": 12.5, "from_the_nearest_Hf_site_A": 0.15, "Bader_charge_e": 2.13}, "emptiest_Hf_site_before_it_was_emptied": {"height_A": 1.13, "neighbours_A": {"O": [2.05, 2.06, 2.12, 2.18, 2.19, 2.19, 2.23]}, "next_atom_beyond_those_A": 3.3, "Voronoi_volume_A3": 9.3}, "nearest_atom_to_that_site_now_A": 2.25, "La_to_that_A": 3.57, "host_atoms_well_off_their_sites": 1, "levels": {"r²SCAN": {"highest_filled": {"eV": 0.77, "share_near_the_defect": 0.53}, "lowest_empty": {"eV": 4.48, "share_near_the_defect": 0.0}}}, "over_the_lowest_form_eV": {"r²SCAN": 1.95}}, {"form": "H", "La": {"height_A": 1.32, "neighbours_A": {"O": [2.2, 2.24, 2.31, 2.39, 2.51, 2.62, 2.64]}, "next_atom_beyond_those_A": 3.04, "Voronoi_volume_A3": 12.7, "from_the_nearest_Hf_site_A": 0.48, "Bader_charge_e": 2.1}, "emptiest_Hf_site_before_it_was_emptied": {"height_A": 3.92, "neighbours_A": {"O": [2.04, 2.05, 2.14, 2.14, 2.16, 2.24, 2.25]}, "next_atom_beyond_those_A": 3.3, "Voronoi_volume_A3": 9.2}, "nearest_atom_to_that_site_now_A": 2.22, "La_to_that_A": 3.91, "host_atoms_well_off_their_sites": 1, "levels": {"r²SCAN": {"highest_filled": {"eV": 0.74, "share_near_the_defect": 0.76}, "lowest_empty": {"eV": 4.4, "share_near_the_defect": 0.0}}}, "over_the_lowest_form_eV": {"r²SCAN": 2.14}}], "main_hops": [{"hop": 1, "between_forms": ["C", "D"], "atoms_that_move_A": [["La", 3.05]], "La_at_the_top": {"height_A": 1.41, "neighbours_A": {"O": [2.22, 2.24, 2.24]}, "next_atom_beyond_those_A": 2.6, "Voronoi_volume_A3": 15.0, "Bader_charge_e": 2.11}, "levels": {"r²SCAN": {"highest_filled": {"eV": 0.88, "share_near_the_defect": 0.65}, "lowest_empty": {"eV": 4.45, "share_near_the_defect": 0.0}}}, "top_over_its_two_ends_eV": {"r²SCAN": [1.01, 0.83]}, "top_over_the_lowest_form_eV": {"r²SCAN": 1.77}}, {"hop": 2, "between_forms": ["G", "D"], "atoms_that_move_A": [["Hf", 1.54]], "Hf_at_the_top": {"height_A": 3.66, "neighbours_A": {"O": [1.91, 1.99, 2.06, 2.08, 2.22]}, "next_atom_beyond_those_A": 2.93, "Voronoi_volume_A3": 10.3, "Bader_charge_e": 2.65}, "levels": {"r²SCAN": {"highest_filled": {"eV": 0.92, "share_near_the_defect": 0.8}, "lowest_empty": {"eV": 4.48, "share_near_the_defect": 0.0}}, "HSE06": {"highest_filled": {"eV": 1.02, "share_near_the_defect": 0.8}, "lowest_empty": {"eV": 5.56, "share_near_the_defect": 0.0}}}, "top_over_its_two_ends_eV": {"r²SCAN": [0.99, 2.0]}, "top_over_the_lowest_form_eV": {"r²SCAN": 2.94}}, {"hop": 3, "between_forms": ["H", "G"], "atoms_that_move_A": [["Hf", 1.79]], "Hf_at_the_top": {"height_A": 2.55, "neighbours_A": {"O": [1.95, 1.99, 2.0, 2.06, 2.4, 2.4]}, "next_atom_beyond_those_A": 3.06, "Voronoi_volume_A3": 9.8, "Bader_charge_e": 2.66}, "levels": {"r²SCAN": {"highest_filled": {"eV": 0.7, "share_near_the_defect": 0.15}, "lowest_empty": {"eV": 4.45, "share_near_the_defect": 0.0}}, "HSE06": {"highest_filled": {"eV": 0.77, "share_near_the_defect": 0.14}, "lowest_empty": {"eV": 5.53, "share_near_the_defect": 0.0}}}, "top_over_its_two_ends_eV": {"r²SCAN": [0.81, 1.0]}, "top_over_the_lowest_form_eV": {"r²SCAN": 2.95}}, {"hop": 4, "between_forms": ["one that isn't listed", "one that isn't listed"], "atoms_that_move_A": [["La", 3.62]], "La_at_the_top": {"height_A": 1.57, "neighbours_A": {"O": [2.09, 2.26, 2.39, 2.42, 2.6, 2.62]}, "next_atom_beyond_those_A": 3.02, "Voronoi_volume_A3": 14.6, "Bader_charge_e": 2.12}, "levels": {"r²SCAN": {"highest_filled": {"eV": 0.85, "share_near_the_defect": 0.58}, "lowest_empty": {"eV": 4.44, "share_near_the_defect": 0.0}}, "HSE06": {"highest_filled": {"eV": 0.92, "share_near_the_defect": 0.58}, "lowest_empty": {"eV": 5.53, "share_near_the_defect": 0.0}}}, "top_over_the_lowest_form_eV": {"r²SCAN": 3.58}}, {"hop": 5, "between_forms": ["E", "F"], "atoms_that_move_A": [["La", 3.64]], "La_at_the_top": {"height_A": 3.52, "neighbours_A": {"O": [2.13, 2.3, 2.32, 2.46, 2.58, 2.59]}, "next_atom_beyond_those_A": 3.07, "Voronoi_volume_A3": 14.1, "Bader_charge_e": 2.12}, "levels": {"r²SCAN": {"highest_filled": {"eV": 0.82, "share_near_the_defect": 0.63}, "lowest_empty": {"eV": 4.31, "share_near_the_defect": 0.0}}, "HSE06": {"highest_filled": {"eV": 0.88, "share_near_the_defect": 0.63}, "lowest_empty": {"eV": 5.38, "share_near_the_defect": 0.0}}}, "top_over_its_two_ends_eV": {"r²SCAN": [2.65, 2.41]}, "top_over_the_lowest_form_eV": {"r²SCAN": 3.62}}], "lowest_route_along_[010]": {"hops_in_a_repeat": 40, "repeat_A": {"[010]": 5.18, "[001]": 5.29}, "highest_hop": 5, "migration_barrier_eV": {"r²SCAN": 3.62, "HSE06": 3.58, "DD-PBE0": 3.55, "PBEsol": 3.49}}, "lowest_route_along_[001]": {"hops_in_a_repeat": 14, "repeat_A": {"[010]": 0.0, "[001]": 5.29}, "highest_hop": 3, "migration_barrier_eV": {"r²SCAN": 2.95, "HSE06": 2.85, "DD-PBE0": 2.83, "PBEsol": 2.82}}}], "result": {"in the perfect crystal": {"migration_barrier_eV": {"r²SCAN": 3.04, "HSE06": 2.99, "DD-PBE0": 2.97, "PBEsol": 2.88}}, "along [010]": {"migration_barrier_eV": {"r²SCAN": 3.62, "HSE06": 3.58, "DD-PBE0": 3.55, "PBEsol": 3.49}}, "along [001]": {"migration_barrier_eV": {"r²SCAN": 2.95, "HSE06": 2.85, "DD-PBE0": 2.83, "PBEsol": 2.82}}, "easiest_direction_less_the_perfect_crystal_eV": {"r²SCAN": -0.1, "HSE06": -0.14, "DD-PBE0": -0.14, "PBEsol": -0.06}, "agreement": "The methods agree on the sign. In r²SCAN, HSE06, DD-PBE0 and PBEsol the migration barrier is lower along the boundary. They span 0.08 eV, or 57% of the largest. A charged cell gives no segregation energy, so this doesn't say whether the boundary carries more or less than the crystal. A barrier can be higher only because the defect is bound.", "log10_rates": {"about": "The common logarithm of (kT/h) exp(−E/kT), per second, with that migration barrier as E. The prefactor is assumed, and entropies and correlation are left out, so it may be off by a few powers of ten. It's for a defect that is already there.", "at_400_C": {"easiest direction": {"r²SCAN": -8.9, "HSE06": -8.2, "DD-PBE0": -8.0, "PBEsol": -8.0, "spread": 0.9}, "perfect crystal": {"r²SCAN": -9.6, "HSE06": -9.2, "DD-PBE0": -9.1, "PBEsol": -8.4, "spread": 1.2}}, "at_1000_C": {"easiest direction": {"r²SCAN": 1.7, "HSE06": 2.1, "DD-PBE0": 2.2, "PBEsol": 2.3, "spread": 0.6}, "perfect crystal": {"r²SCAN": 1.4, "HSE06": 1.6, "DD-PBE0": 1.7, "PBEsol": 2.0, "spread": 0.6}}}}, "structures": {"of": "La in place of Hf, with one Hf vacancy, at the boundary, relaxed in r²SCAN", "cell_A": [[10.3634, 5.2949, 0.0], [0.0, 10.5898, 0.0], [0.0, 0.0, 30.2967]], "boundary_at_z_A": 15.15, "symbols": "O O O O O O O O O O O O O O O O Hf Hf Hf Hf Hf Hf Hf Hf Hf Hf Hf Hf Hf Hf Hf Hf O O O O O O O O O O O O O O O O O O O O O O O O O O O O O O O O O O O O O O O O O O O O O O O O O O O O O O O O O O O O O O O O O O O O O O O O O O O O O O O O O O O O O O O O O O O O O O O O O O O O O O O O O O O O O O O O O O O O O O O O O O O O O O O O O O O O O O O O O O O O O O O O O O O O O O O O O O O O O O O O O O O O O O O O O O O O O O O O Hf Hf Hf Hf Hf Hf Hf Hf Hf Hf Hf Hf Hf Hf Hf Hf Hf Hf Hf Hf Hf Hf Hf Hf Hf Hf Hf Hf Hf Hf Hf Hf Hf Hf Hf Hf Hf Hf Hf Hf Hf Hf Hf Hf Hf Hf Hf Hf Hf Hf Hf Hf Hf Hf Hf Hf Hf Hf Hf Hf Hf Hf Hf Hf Hf Hf Hf Hf Hf Hf Hf Hf Hf Hf Hf Hf Hf Hf La", "lowest_form_A": [[1.28, 3.95, 0.27], [1.31, 1.3, 0.27], [3.9, 1.3, 30.03], [3.87, 3.95, 30.03], [1.28, 9.24, 0.27], [1.31, 6.6, 0.27], [3.9, 6.6, 30.03], [3.87, 9.24, 30.03], [6.46, 9.24, 0.27], [6.49, 6.6, 0.27], [9.08, 6.6, 30.03], [9.05, 9.24, 30.03], [6.46, 14.54, 0.27], [6.49, 11.89, 0.27], [9.08, 11.89, 30.03], [9.05, 14.54, 30.03], [4.97, 0.0, 1.13], [2.8, 2.65, 1.13], [2.38, 0.0, 29.16], [0.21, 2.65, 29.16], [4.97, 5.3, 1.13], [2.8, 7.95, 1.13], [2.38, 5.3, 29.16], [0.21, 7.95, 29.16], [10.15, 5.3, 1.13], [7.99, 7.95, 1.13], [7.56, 5.3, 29.16], [5.4, 7.95, 29.16], [10.15, 10.6, 1.13], [7.99, 13.24, 1.13], [7.56, 10.6, 29.16], [5.4, 13.24, 29.16], [4.31, 1.72, 2.17], [3.46, 4.37, 2.17], [1.71, 2.61, 2.85], [0.87, 5.26, 2.85], [3.85, 0.35, 4.77], [3.9, 2.99, 4.77], [1.33, 0.5, 5.28], [1.23, 3.15, 5.29], [4.3, 0.88, 7.21], [3.42, 3.53, 7.22], [0.84, 4.41, 7.93], [1.68, 1.77, 7.89], [3.88, 4.79, 9.81], [3.92, 2.16, 9.86], [1.45, 4.96, 10.31], [1.27, 2.21, 10.35], [3.18, 2.83, 12.24], [4.5, 0.18, 12.17], [0.52, 2.4, 13.6], [2.08, 0.55, 13.09], [3.95, 1.3, 14.92], [3.94, 3.96, 14.91], [1.45, 3.88, 15.48], [1.4, 1.24, 15.6], [4.34, 0.9, 17.35], [3.55, 3.55, 17.37], [1.78, 0.0, 18.07], [0.88, 2.69, 18.01], [3.97, 4.92, 19.96], [3.87, 2.27, 19.95], [1.3, 4.78, 20.48], [1.35, 2.13, 20.47], [4.32, 1.75, 22.38], [3.5, 4.4, 22.39], [0.88, 3.52, 23.08], [1.76, 0.87, 23.08], [3.95, 0.48, 25.0], [3.86, 3.13, 24.99], [1.27, 0.34, 25.5], [1.34, 2.98, 25.51], [3.47, 5.25, 27.43], [4.31, 2.61, 27.43], [0.88, 4.36, 28.11], [1.72, 1.72, 28.11], [4.31, 7.02, 2.17], [3.46, 9.67, 2.17], [1.71, 7.9, 2.85], [0.87, 10.55, 2.85], [3.84, 5.64, 4.76], [3.9, 8.28, 4.77], [1.33, 5.79, 5.29], [1.23, 8.44, 5.28], [4.3, 6.18, 7.2], [3.42, 8.84, 7.19], [0.85, 9.73, 7.9], [1.67, 7.06, 7.9], [3.8, 10.12, 9.81], [3.93, 7.49, 9.78], [1.31, 10.18, 10.37], [1.26, 7.58, 10.31], [3.4, 8.07, 12.21], [4.44, 5.38, 12.2], [0.76, 8.76, 13.01], [1.89, 6.06, 12.95], [3.96, 6.6, 14.82], [3.89, 9.24, 14.87], [1.28, 9.3, 15.4], [1.48, 6.76, 15.6], [4.32, 6.2, 17.32], [3.5, 8.82, 17.36], [1.79, 5.32, 18.05], [0.85, 7.99, 18.08], [3.98, 10.21, 19.96], [3.86, 7.56, 19.95], [1.3, 10.07, 20.5], [1.35, 7.43, 20.5], [4.33, 7.05, 22.38], [3.5, 9.69, 22.38], [0.88, 8.81, 23.08], [1.76, 6.16, 23.08], [3.94, 5.78, 24.99], [3.86, 8.42, 24.99], [1.27, 5.63, 25.51], [1.34, 8.28, 25.51], [3.47, 10.55, 27.43], [4.31, 7.9, 27.42], [0.88, 9.66, 28.11], [1.72, 7.01, 28.11], [9.49, 7.02, 2.17], [8.64, 9.67, 2.17], [6.89, 7.9, 2.85], [6.05, 10.55, 2.85], [9.03, 5.65, 4.75], [9.09, 8.3, 4.77], [6.51, 5.79, 5.28], [6.41, 8.44, 5.28], [9.51, 6.2, 7.19], [8.59, 8.85, 7.2], [6.04, 9.71, 7.91], [6.85, 7.07, 7.88], [8.95, 10.17, 9.8], [8.98, 7.36, 9.69], [6.49, 10.24, 10.33], [6.4, 7.59, 10.36], [8.46, 8.07, 12.22], [9.63, 5.41, 12.2], [5.96, 8.79, 12.99], [6.98, 6.09, 13.0], [9.04, 6.61, 14.91], [8.98, 9.26, 14.8], [6.46, 9.27, 15.42], [6.49, 6.6, 15.43], [9.5, 6.24, 17.32], [8.75, 8.88, 17.29], [6.94, 5.31, 18.03], [6.08, 7.96, 18.0], [9.15, 10.22, 19.95], [9.04, 7.58, 19.94], [6.5, 10.06, 20.44], [6.52, 7.42, 20.46], [9.5, 7.05, 22.38], [8.68, 9.7, 22.38], [6.07, 8.81, 23.07], [6.93, 6.16, 23.07], [9.13, 5.78, 24.99], [9.04, 8.42, 24.99], [6.46, 5.63, 25.5], [6.52, 8.28, 25.51], [8.65, 10.55, 27.43], [9.49, 7.9, 27.43], [6.06, 9.66, 28.11], [6.9, 7.01, 28.1], [9.49, 12.32, 2.17], [8.64, 14.96, 2.17], [6.89, 13.2, 2.85], [6.05, 15.85, 2.85], [9.03, 10.94, 4.77], [9.09, 13.58, 4.76], [6.52, 11.08, 5.29], [6.4, 13.73, 5.28], [9.5, 11.49, 7.21], [8.57, 14.17, 7.16], [6.04, 15.03, 7.89], [6.86, 12.38, 7.89], [9.04, 15.38, 9.83], [9.04, 12.84, 9.66], [6.52, 15.54, 10.34], [6.39, 12.91, 10.3], [8.3, 13.6, 12.14], [9.8, 11.6, 11.76], [5.85, 13.99, 13.04], [7.1, 11.39, 12.99], [8.98, 12.08, 14.99], [9.08, 14.64, 14.84], [6.52, 14.55, 15.42], [6.46, 11.89, 15.38], [9.53, 11.49, 17.34], [8.72, 14.18, 17.34], [6.97, 10.61, 17.99], [6.1, 13.24, 18.03], [9.15, 15.53, 19.95], [9.04, 12.87, 19.96], [6.48, 15.36, 20.47], [6.53, 12.71, 20.47], [9.5, 12.35, 22.38], [8.68, 15.0, 22.38], [6.06, 14.1, 23.07], [6.93, 11.46, 23.07], [9.13, 11.07, 24.99], [9.04, 13.72, 24.99], [6.46, 10.92, 25.5], [6.52, 13.57, 25.51], [8.65, 15.84, 27.43], [9.49, 13.2, 27.42], [6.06, 14.95, 28.11], [6.9, 12.31, 28.11], [2.37, 4.36, 3.94], [0.2, 1.72, 3.94], [2.78, 1.79, 6.22], [4.93, 4.43, 6.2], [2.32, 3.49, 9.04], [0.17, 0.88, 9.05], [2.74, 0.9, 11.24], [4.91, 3.57, 11.25], [2.45, 2.52, 14.14], [2.76, 5.28, 16.18], [5.02, 2.62, 16.26], [0.24, 0.95, 18.97], [2.4, 3.56, 19.0], [4.99, 3.49, 21.28], [2.83, 0.85, 21.28], [0.24, 1.76, 24.08], [2.39, 4.41, 24.08], [4.98, 4.35, 26.36], [2.81, 1.7, 26.36], [2.38, 9.65, 3.94], [0.2, 7.01, 3.94], [2.77, 7.07, 6.23], [4.96, 9.71, 6.22], [2.33, 8.81, 8.98], [0.15, 6.13, 9.1], [2.84, 6.25, 11.24], [4.96, 8.9, 11.21], [0.27, 10.72, 13.95], [2.3, 7.82, 13.97], [2.83, 10.5, 16.25], [4.97, 7.9, 16.21], [0.25, 6.21, 19.01], [2.38, 8.85, 19.05], [5.01, 8.79, 21.28], [2.83, 6.14, 21.29], [0.24, 7.06, 24.09], [2.4, 9.71, 24.08], [4.98, 9.65, 26.36], [2.82, 7.0, 26.36], [7.56, 9.65, 3.94], [5.38, 7.01, 3.94], [7.97, 7.08, 6.22], [10.13, 9.73, 6.23], [7.61, 8.81, 9.05], [5.39, 6.17, 8.99], [8.04, 6.25, 11.24], [5.43, 10.56, 13.98], [7.56, 7.92, 14.01], [8.08, 10.59, 16.14], [10.22, 7.98, 16.06], [5.42, 6.21, 19.0], [7.62, 8.87, 18.94], [10.18, 8.79, 21.28], [8.01, 6.15, 21.28], [5.42, 7.06, 24.08], [7.58, 9.71, 24.08], [10.16, 9.65, 26.36], [8.0, 7.0, 26.36], [7.55, 14.95, 3.94], [5.39, 12.3, 3.94], [7.98, 12.37, 6.22], [10.13, 15.03, 6.21], [7.55, 14.17, 8.98], [5.37, 11.46, 8.98], [7.93, 11.65, 11.14], [10.1, 14.03, 11.29], [5.41, 15.84, 14.0], [7.61, 13.25, 14.0], [8.04, 15.87, 16.23], [10.2, 13.22, 16.19], [5.45, 11.48, 19.02], [7.61, 14.16, 19.02], [10.18, 14.1, 21.29], [8.02, 11.44, 21.29], [5.42, 12.35, 24.08], [7.57, 15.0, 24.08], [10.16, 14.94, 26.36], [8.0, 12.29, 26.36], [0.04, 4.1, 12.12]], "top_of_the_easiest_route_A": [[1.28, 3.95, 0.27], [1.31, 1.3, 0.27], [3.9, 1.3, 30.03], [3.87, 3.95, 30.03], [1.28, 9.24, 0.27], [1.31, 6.6, 0.27], [3.9, 6.6, 30.03], [3.87, 9.24, 30.03], [6.46, 9.24, 0.27], [6.49, 6.6, 0.27], [9.08, 6.6, 30.03], [9.05, 9.24, 30.03], [6.46, 14.54, 0.27], [6.49, 11.89, 0.27], [9.08, 11.89, 30.03], [9.05, 14.54, 30.03], [4.97, 0.0, 1.13], [2.8, 2.65, 1.13], [2.38, 0.0, 29.16], [0.21, 2.65, 29.16], [4.97, 5.3, 1.13], [2.8, 7.95, 1.13], [2.38, 5.3, 29.16], [0.21, 7.95, 29.16], [10.15, 5.3, 1.13], [7.99, 7.95, 1.13], [7.56, 5.3, 29.16], [5.4, 7.95, 29.16], [10.15, 10.6, 1.13], [7.99, 13.24, 1.13], [7.56, 10.6, 29.16], [5.4, 13.24, 29.16], [4.32, 1.72, 2.17], [3.46, 4.37, 2.17], [1.72, 2.6, 2.85], [0.88, 5.24, 2.85], [3.87, 0.32, 4.75], [3.94, 2.97, 4.74], [1.36, 0.46, 5.27], [1.26, 3.11, 5.29], [4.36, 0.85, 7.16], [3.46, 3.51, 7.16], [0.94, 4.37, 7.96], [1.75, 1.72, 7.88], [4.05, 4.64, 9.64], [3.98, 2.09, 9.71], [1.49, 4.72, 10.47], [1.28, 2.15, 10.33], [3.43, 2.74, 12.0], [4.58, 0.26, 12.15], [0.81, 3.54, 12.87], [1.85, 0.48, 12.98], [3.92, 1.37, 14.9], [3.71, 4.22, 14.69], [1.07, 4.26, 15.68], [1.17, 1.37, 15.53], [4.17, 1.1, 17.37], [3.42, 3.72, 17.29], [1.69, 0.15, 18.06], [0.8, 2.79, 18.08], [3.9, 5.03, 19.97], [3.78, 2.4, 19.97], [1.24, 4.86, 20.5], [1.28, 2.22, 20.5], [4.27, 1.83, 22.39], [3.44, 4.48, 22.4], [0.82, 3.59, 23.1], [1.71, 0.94, 23.1], [3.91, 0.53, 25.0], [3.82, 3.18, 25.0], [1.24, 0.38, 25.52], [1.32, 3.02, 25.52], [3.45, 5.27, 27.42], [4.3, 2.62, 27.42], [0.87, 4.38, 28.11], [1.71, 1.73, 28.11], [4.32, 7.01, 2.17], [3.46, 9.66, 2.16], [1.72, 7.89, 2.84], [0.88, 10.54, 2.85], [3.87, 5.62, 4.76], [3.93, 8.26, 4.75], [1.36, 5.75, 5.29], [1.26, 8.4, 5.28], [4.38, 6.16, 7.18], [3.42, 8.8, 7.18], [0.92, 9.66, 7.89], [1.76, 6.97, 7.93], [3.85, 10.11, 9.82], [4.06, 7.57, 9.68], [1.35, 10.15, 10.35], [1.14, 7.59, 10.29], [3.32, 8.46, 12.2], [4.41, 5.27, 12.19], [0.62, 8.64, 13.09], [2.0, 6.21, 13.19], [3.96, 6.8, 14.83], [3.83, 9.4, 14.88], [1.23, 9.43, 15.42], [1.35, 6.92, 15.6], [4.23, 6.34, 17.32], [3.44, 9.01, 17.34], [1.74, 5.48, 18.1], [0.77, 8.13, 18.14], [3.9, 10.34, 19.97], [3.79, 7.69, 19.97], [1.23, 10.18, 20.5], [1.29, 7.52, 20.53], [4.28, 7.13, 22.39], [3.43, 9.77, 22.39], [0.82, 8.89, 23.1], [1.71, 6.24, 23.1], [3.92, 5.82, 25.0], [3.82, 8.48, 25.0], [1.24, 5.67, 25.52], [1.31, 8.32, 25.52], [3.45, 10.57, 27.42], [4.3, 7.92, 27.42], [0.87, 9.67, 28.11], [1.71, 7.03, 28.11], [9.5, 7.01, 2.17], [8.65, 9.66, 2.17], [6.9, 7.89, 2.85], [6.07, 10.53, 2.85], [9.06, 5.6, 4.76], [9.11, 8.25, 4.76], [6.55, 5.75, 5.27], [6.44, 8.39, 5.28], [9.54, 6.14, 7.2], [8.63, 8.78, 7.17], [6.05, 9.64, 7.88], [6.92, 7.0, 7.91], [9.06, 9.98, 9.63], [9.12, 7.37, 9.8], [6.55, 10.18, 10.31], [6.48, 7.53, 10.38], [8.58, 8.06, 12.23], [9.56, 5.38, 12.22], [5.96, 8.84, 13.01], [6.95, 6.19, 12.98], [9.05, 6.74, 14.85], [8.84, 9.33, 14.95], [6.36, 9.41, 15.48], [6.48, 6.75, 15.44], [9.38, 6.35, 17.38], [8.62, 8.99, 17.4], [6.84, 5.42, 18.04], [5.99, 8.08, 18.05], [9.08, 10.32, 19.99], [8.97, 7.67, 19.99], [6.41, 10.16, 20.51], [6.46, 7.51, 20.49], [9.46, 7.12, 22.4], [8.62, 9.77, 22.4], [6.01, 8.88, 23.1], [6.89, 6.23, 23.09], [9.1, 5.82, 25.0], [9.0, 8.47, 25.0], [6.42, 5.67, 25.52], [6.5, 8.32, 25.52], [8.63, 10.57, 27.42], [9.49, 7.92, 27.43], [6.05, 9.67, 28.11], [6.89, 7.02, 28.11], [9.49, 12.3, 2.17], [8.65, 14.95, 2.17], [6.9, 13.18, 2.84], [6.06, 15.82, 2.84], [9.07, 10.9, 4.79], [9.12, 13.54, 4.76], [6.55, 11.04, 5.28], [6.45, 13.68, 5.28], [9.58, 11.45, 7.24], [8.67, 14.07, 7.18], [6.13, 14.96, 7.86], [6.93, 12.3, 7.88], [9.07, 15.34, 9.8], [9.06, 12.69, 9.8], [6.6, 15.48, 10.34], [6.47, 12.83, 10.29], [8.54, 13.3, 12.25], [9.66, 10.74, 11.8], [5.98, 14.09, 12.97], [7.13, 11.4, 13.09], [8.86, 12.21, 15.19], [8.98, 14.73, 14.89], [6.36, 14.7, 15.41], [6.39, 12.04, 15.42], [9.44, 11.61, 17.43], [8.62, 14.31, 17.37], [6.83, 10.72, 18.08], [5.98, 13.37, 18.0], [9.08, 15.62, 19.97], [8.95, 12.97, 19.98], [6.41, 15.46, 20.49], [6.44, 12.81, 20.47], [9.45, 12.42, 22.39], [8.62, 15.06, 22.39], [6.01, 14.18, 23.09], [6.89, 11.53, 23.1], [9.1, 11.12, 25.0], [9.0, 13.77, 25.0], [6.42, 10.97, 25.52], [6.5, 13.61, 25.51], [8.63, 15.86, 27.42], [9.49, 13.21, 27.43], [6.05, 14.97, 28.11], [6.89, 12.32, 28.11], [2.39, 4.34, 3.94], [0.22, 1.69, 3.94], [2.82, 1.75, 6.19], [5.0, 4.39, 6.21], [2.47, 3.45, 9.02], [0.28, 0.78, 8.98], [2.81, 0.84, 11.33], [5.07, 3.54, 11.1], [2.57, 4.44, 12.6], [2.67, 5.42, 16.16], [4.8, 2.74, 16.13], [0.17, 1.03, 19.03], [2.34, 3.69, 19.0], [4.93, 3.6, 21.31], [2.76, 0.95, 21.3], [0.19, 1.82, 24.1], [2.35, 4.47, 24.1], [4.96, 4.38, 26.37], [2.79, 1.74, 26.36], [2.38, 9.63, 3.93], [0.23, 6.97, 3.94], [2.82, 7.04, 6.23], [4.95, 9.66, 6.19], [2.41, 8.68, 9.08], [0.3, 6.08, 9.13], [4.95, 8.86, 11.2], [0.22, 10.7, 14.03], [2.41, 8.1, 13.9], [2.72, 10.77, 16.17], [4.89, 8.06, 16.24], [0.18, 6.31, 19.07], [2.35, 9.0, 19.03], [4.94, 8.89, 21.31], [2.77, 6.24, 21.3], [0.19, 7.12, 24.09], [2.35, 9.76, 24.1], [4.96, 9.68, 26.37], [2.79, 7.04, 26.36], [7.58, 9.62, 3.95], [5.4, 6.98, 3.93], [8.01, 7.02, 6.2], [10.19, 9.7, 6.27], [7.55, 8.74, 8.96], [5.34, 6.14, 9.04], [8.01, 6.21, 11.23], [10.15, 8.8, 11.13], [5.35, 10.69, 14.02], [7.51, 8.01, 14.01], [7.89, 10.68, 16.34], [10.18, 8.07, 16.2], [5.33, 6.32, 19.0], [7.51, 8.95, 19.06], [10.12, 8.88, 21.31], [7.95, 6.23, 21.3], [5.37, 7.12, 24.1], [7.54, 9.76, 24.1], [10.14, 9.68, 26.37], [7.97, 7.03, 26.37], [7.57, 14.92, 3.94], [5.42, 12.27, 3.94], [8.04, 12.3, 6.21], [10.19, 14.98, 6.2], [7.61, 14.08, 8.94], [5.39, 11.4, 8.95], [7.94, 11.51, 11.2], [10.16, 14.11, 11.24], [5.37, 15.96, 13.99], [7.51, 13.33, 14.04], [7.96, 16.02, 16.25], [10.15, 13.4, 16.32], [5.31, 11.66, 19.01], [7.48, 14.25, 19.02], [10.11, 14.18, 21.3], [7.94, 11.53, 21.3], [5.37, 12.41, 24.09], [7.53, 15.06, 24.1], [10.14, 14.97, 26.37], [7.97, 12.33, 26.36], [-0.08, 5.6, 13.95]]}, "run_times": ["search for forms and paths on the learned potential PET-MAD, 3 runs (239 to 287 atoms): 3 to 8,282 s each on 16 vCPUs (AMD EPYC 9755, Intel Xeon).", "r²SCAN relaxations of forms, paths and saddles in the DFT code, 77 runs (239 to 287 atoms): 12 to 154 s each on one H100.", "search for forms and paths on the learned potential PET-MAD, 20 runs (239 to 287 atoms): 2 to 13,161 s each on 8 vCPUs (AMD EPYC, AMD EPYC 9755, Intel Xeon).", "r²SCAN single point, with a search for lower electronic states, in the DFT code, 20 runs (239 to 287 atoms): 27 to 52 s each on one H100.", "HSE06 stresses of the perfect crystal, for its lattice, in the DFT code (12 atoms): 42 s on 16 vCPUs (AMD EPYC).", "HSE06 single point, with a search for lower electronic states, in the DFT code, 9 runs (239 to 288 atoms): 84 to 141 s each on one H100.", "r²SCAN electronic permittivity of the perfect crystal (12 atoms): 29 s on 16 vCPUs (AMD EPYC).", "DD-PBE0 stresses of the perfect crystal, for its lattice, in the DFT code (12 atoms): 34 s on 16 vCPUs (AMD EPYC).", "DD-PBE0 single point, with a search for lower electronic states, in the DFT code, 8 runs (239 to 288 atoms): 94 to 171 s each on one H100.", "PBEsol stresses of the perfect crystal, for its lattice, in the DFT code (12 atoms): 10 s on 16 vCPUs (AMD EPYC).", "PBEsol single point, with a search for lower electronic states, in the DFT code, 7 runs (239 to 287 atoms): 22 to 28 s each on one H100.", "r²SCAN single point, with a search for lower electronic states, in the DFT code, 2 runs (239 to 288 atoms): 28 to 37 s each on one H200.", "PBEsol single point, with a search for lower electronic states, in the DFT code, 3 runs (239 to 288 atoms): 17 to 22 s each on one H200.", "r²SCAN band edges of the perfect crystal (12 atoms): 5 s on 16 vCPUs (AMD EPYC).", "HSE06 band edges of the perfect crystal (12 atoms): 14 s on 16 vCPUs (AMD EPYC).", "DD-PBE0 band edges of the perfect crystal (12 atoms): 16 s on 16 vCPUs (AMD EPYC).", "PBEsol band edges of the perfect crystal (12 atoms): 4 s on 16 vCPUs (AMD EPYC).", "r²SCAN relaxations of forms, paths and saddles in the DFT code, 49 runs (239 atoms): 110 to 3,281 s each on 16 vCPUs (AMD EPYC).", "DD-PBE0 single point, with a search for lower electronic states, in the DFT code, 2 runs (239 to 240 atoms): 90 to 99 s each on one H200.", "HSE06 single point, with a search for lower electronic states, in the DFT code (240 atoms): 86 s on one H200."]}